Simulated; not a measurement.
{"series": "Adsorption of the hydrides of C, N, O and F on fluorinated bixbyite Y₂O₃(111), with 9.3 F per nm²", "what_changes": "the element", "about": "These values are gathered from the members' own records, and the series may have further members that aren't given here. A pair of members is compared in the methods that have both. The methods disagree on it if two put it in opposite orders, each by more than any stated margin, and it's otherwise too close to tell if one is within that margin. Signs are counted likewise. A percentage is null where the mean size is within the margin. Agreement between methods doesn't show that they're right.", "quantities": [{"quantity": "adsorption energy, in eV", "methods_and_checks": ["Plane-wave PAW DFT, with one adsorbate in a periodic slab's cell. A learned potential proposed the poses, r²SCAN+rVV10 relaxed the best, and the other functionals took its lowest structure, which they relaxed again on metals and left as it was elsewhere, so another form may be lower in them. Each value is for the lowest structure found in which the adsorbate stays whole, counted from the clean slab and the free adsorbate, and is negative for binding. A member that reacted in every start, or in effect in its lowest structure, is missing. Reactions weren't searched for and no barrier was calculated, so a member with no remark on a lower product may be only metastable too. Members can also differ in their cell, as each one's coverage shows, and unlike surfaces in their slab's thickness and in how fully they're ended."], "members": [{"member": "CH4", "note": "0.5 per nm²; C partly bonded to the surface's Y at 3.26 Å; its class is unchecked against measurements", "r²SCAN+rVV10": -0.21, "rev-vdW-DF2": -0.15, "RPBE-D3": -0.15, "HSE06-D3": -0.22, "ωB97M-V": -0.2}, {"member": "NH3", "note": "0.5 per nm²; N bonded to the surface's Y at 2.51 Å; its class is unchecked against measurements", "r²SCAN+rVV10": -1.01, "rev-vdW-DF2": -0.92, "RPBE-D3": -0.85, "HSE06-D3": -0.98, "ωB97M-V": -0.99}, {"member": "H2O", "note": "0.5 per nm²; O bonded to the surface's Y at 2.46 Å, hydrogen-bonded; its class is unchecked against measurements", "r²SCAN+rVV10": -0.88, "rev-vdW-DF2": -0.77, "RPBE-D3": -0.72, "HSE06-D3": -0.82, "ωB97M-V": -0.87}, {"member": "HF", "note": "0.5 per nm²; F bonded to the surface's Y at 2.40 Å, hydrogen-bonded; the search also met a lower product of a reaction, at -1.63 eV in r²SCAN+rVV10; its class is unchecked against measurements", "r²SCAN+rVV10": -0.89, "rev-vdW-DF2": -0.76, "RPBE-D3": -0.65, "HSE06-D3": -0.79, "ωB97M-V": -0.82}], "agreement": {"margin": 0.05, "all methods": {"on_each_member's_sign": {"agree": 4, "disagree": 0}, "on_each_pair's_order": {"agree": 5, "disagree": 0, "too_close_to_tell": 1}}, "rev-vdW-DF2 against r²SCAN+rVV10": {"on_each_member's_sign": {"agree": 4, "disagree": 0}, "on_each_pair's_order": {"agree": 5, "disagree": 0, "too_close_to_tell": 1}, "mean_difference": 0.0975, "mean_absolute_difference_as_percent_of_the_mean_size": 13.0, "mean_absolute_difference_in_changes_between_members_as_percent_of_their_mean_size": 9.5}, "RPBE-D3 against r²SCAN+rVV10": {"on_each_member's_sign": {"agree": 4, "disagree": 0}, "on_each_pair's_order": {"agree": 5, "disagree": 0, "too_close_to_tell": 1}, "mean_difference": 0.155, "mean_absolute_difference_as_percent_of_the_mean_size": 20.7, "mean_absolute_difference_in_changes_between_members_as_percent_of_their_mean_size": 22.4}, "HSE06-D3 against r²SCAN+rVV10": {"on_each_member's_sign": {"agree": 4, "disagree": 0}, "on_each_pair's_order": {"agree": 5, "disagree": 0, "too_close_to_tell": 1}, "mean_difference": 0.045, "mean_absolute_difference_as_percent_of_the_mean_size": 6.7, "mean_absolute_difference_in_changes_between_members_as_percent_of_their_mean_size": 14.9}, "ωB97M-V against r²SCAN+rVV10": {"on_each_member's_sign": {"agree": 4, "disagree": 0}, "on_each_pair's_order": {"agree": 5, "disagree": 0, "too_close_to_tell": 1}, "mean_difference": 0.0275, "mean_absolute_difference_as_percent_of_the_mean_size": 3.7, "mean_absolute_difference_in_changes_between_members_as_percent_of_their_mean_size": 7.9}}}]}